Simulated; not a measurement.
{"material": "amorphous Si₆₈Y₁₉La₁₃ oxynitride with 29% N", "family": "silicate, aluminate and oxynitride glasses", "design": {"Al": 0, "Mg": 0, "Sr": 0, "La": 13, "Y": 19, "Sc": 0, "Ta": 0, "Ti": 0, "nitrogen": 29}, "nominal_atomic_percent": {"Si": 26.08, "Y": 7.29, "La": 4.99, "O": 43.77, "N": 17.88}, "method": "One small cell of this glass, which a learned potential quenched from the melt. r²SCAN in the DFT code relaxed the atoms without spin, in a cell whose volume the potential had set, and HSE06 was run on the result. A gap lies between a cell's highest filled and lowest empty levels at Γ, so tail and defect states count. The formation energy is from the elements' crystals and O₂ and N₂ molecules, with no correction. The quench is many orders of magnitude faster than any real melt's, and the glass has no hydrogen or pores, so a deposited film may be denser or lighter. This composition may crystallise, unmix or lose nitrogen when it is really melted.", "check_against_measurements": "None of these values has been checked against measurements.", "atoms_in_the_cell": {"La": 4, "N": 14, "O": 34, "Si": 20, "Y": 6}, "shows_crystalline_order": false, "formation_energy_ev_per_atom": -2.623, "r2scan_gap_ev": 3.169, "hse06_gap_ev": 4.055, "relaxation": {"converged": true, "steps": 12, "energy_change_ev": -0.155, "largest_force_left_ev_per_angstrom": 0.038}, "structure_from_the_learned_potential": {"cubic_cell_side_angstrom": 10.171, "positions_angstrom": {"La": [[0.389, 0.171, 0.264], [4.225, 0.442, 8.916], [5.605, 7.391, 6.956], [6.751, 1.057, 6.037]], "N": [[1.709, 1.441, 8.356], [8.457, 9.855, 9.698], [9.553, 8.617, 4.686], [0.581, 8.715, 1.966], [3.246, 8.079, 1.319], [5.758, 6.717, 2.388], [3.95, 10.021, 3.757], [1.822, 4.354, 8.829], [7.916, 8.204, 2.836], [3.51, 4.575, 2.222], [7.695, 4.503, 9.252], [9.243, 0.576, 2.657], [7.748, 7.301, 8.2], [1.623, 10.034, 5.803]], "O": [[1.344, 6.233, 2.422], [9.586, 4.475, 5.042], [6.717, 9.024, 5.2], [9.841, 5.827, 9.567], [4.247, 4.627, 7.522], [3.978, 5.83, 9.821], [7.662, 6.657, 5.251], [5.818, 4.007, 1.917], [5.186, 5.057, 4.427], [3.877, 8.487, 6.051], [3.893, 1.31, 6.821], [4.264, 8.298, 8.992], [6.625, 9.604, 7.746], [9.228, 0.997, 5.619], [2.176, 4.926, 4.49], [7.709, 1.952, 1.005], [5.091, 2.325, 4.6], [1.85, 7.161, 9.334], [7.785, 6.744, 0.562], [1.864, 2.545, 5.784], [9.435, 9.254, 7.322], [7.184, 1.899, 8.651], [0.813, 3.678, 2.536], [0.238, 2.569, 0.116], [4.179, 1.895, 2.031], [5.885, 0.237, 0.315], [7.295, 3.39, 6.624], [0.795, 6.295, 7.119], [6.367, 0.769, 3.036], [4.124, 3.226, 9.936], [2.228, 7.986, 4.007], [8.248, 5.424, 2.698], [9.608, 3.06, 7.902], [8.08, 2.784, 3.451]], "Si": [[4.769, 1.26, 3.443], [1.022, 5.918, 8.646], [7.857, 8.097, 4.584], [5.034, 5.272, 2.8], [7.438, 6.712, 2.118], [8.194, 6.116, 9.277], [9.454, 9.103, 2.941], [10.051, 9.778, 5.891], [7.304, 0.869, 9.96], [1.961, 4.781, 2.866], [0.838, 2.873, 8.786], [3.353, 7.349, 9.966], [2.98, 9.189, 4.904], [4.39, 3.375, 1.388], [3.547, 4.498, 8.973], [7.831, 1.442, 2.592], [7.97, 3.326, 8.119], [2.22, 1.25, 6.721], [8.086, 8.947, 8.286], [1.919, 7.802, 2.355]], "Y": [[7.464, 4.543, 4.705], [5.279, 8.884, 2.128], [0.455, 6.304, 5.09], [8.996, 4.02, 1.114], [0.087, 2.585, 4.408], [3.738, 3.761, 5.624]]}}, "structure_relaxed_by_dft": {"cubic_cell_side_angstrom": 10.171, "positions_angstrom": {"La": [[0.408, 0.138, 0.19], [4.147, 0.411, 9.018], [5.613, 7.396, 6.952], [6.701, 1.016, 6.092]], "N": [[1.71, 1.465, 8.299], [8.441, 9.816, 9.684], [9.578, 8.657, 4.657], [0.57, 8.739, 1.92], [3.255, 8.174, 1.258], [5.761, 6.752, 2.411], [3.996, 10.047, 3.822], [1.79, 4.363, 8.865], [7.926, 8.223, 2.824], [3.529, 4.599, 2.331], [7.648, 4.486, 9.263], [9.251, 0.595, 2.667], [7.795, 7.254, 8.155], [1.644, 10.02, 5.791]], "O": [[1.392, 6.273, 2.286], [9.593, 4.366, 5.099], [6.725, 8.933, 5.211], [9.802, 5.793, 9.655], [4.22, 4.556, 7.565], [3.941, 5.841, 9.84], [7.913, 6.602, 5.209], [5.82, 4.043, 1.955], [5.241, 5.137, 4.464], [3.85, 8.332, 5.963], [3.936, 1.104, 6.87], [4.213, 8.273, 8.908], [6.631, 9.556, 7.748], [9.234, 1.011, 5.64], [2.092, 5.052, 4.499], [7.704, 1.935, 0.977], [5.064, 2.381, 4.641], [1.809, 7.164, 9.355], [7.714, 6.784, 0.525], [1.999, 2.502, 5.698], [9.442, 9.239, 7.306], [7.186, 1.866, 8.622], [0.833, 3.733, 2.536], [0.239, 2.53, 0.099], [4.168, 1.917, 2.071], [5.891, 0.224, 0.318], [7.275, 3.367, 6.615], [0.683, 6.277, 7.199], [6.378, 0.814, 3.068], [4.082, 3.252, 10.01], [2.243, 8.019, 3.927], [8.252, 5.448, 2.662], [9.595, 3.091, 7.908], [8.147, 2.838, 3.338]], "Si": [[4.774, 1.302, 3.487], [0.968, 5.908, 8.716], [7.914, 8.081, 4.572], [5.06, 5.306, 2.839], [7.44, 6.737, 2.094], [8.161, 6.093, 9.287], [9.467, 9.122, 2.918], [10.063, 9.791, 5.888], [7.305, 0.847, 9.939], [1.94, 4.865, 2.876], [0.822, 2.871, 8.771], [3.328, 7.363, 9.93], [2.978, 9.155, 4.891], [4.385, 3.409, 1.45], [3.515, 4.496, 9.014], [7.841, 1.453, 2.566], [7.952, 3.325, 8.113], [2.283, 1.23, 6.69], [8.106, 8.9, 8.271], [1.915, 7.845, 2.298]], "Y": [[7.511, 4.509, 4.676], [5.296, 8.906, 2.191], [0.291, 6.294, 5.194], [9.015, 3.985, 1.142], [0.137, 2.537, 4.375], [3.701, 3.921, 5.573]]}}, "run_times": ["a learned potential's quench at 7 K/ps in LAMMPS, 4 melts to a run, 4 runs (399 to 401 atoms): 3,395 to 3,739 s each on 4 vCPUs (AMD EPYC).", "a learned potential's quench of 6 small cells in LAMMPS (78 atoms): 186 s on 4 vCPUs (AMD EPYC).", "r²SCAN relaxation, 6 runs (78 to 81 atoms): 37 to 73 s each on 16 vCPUs (Intel Xeon).", "r²SCAN single point, 6 runs (78 to 81 atoms): 7 to 15 s each on 16 vCPUs (Intel Xeon).", "HSE06 single point, 6 runs (78 to 81 atoms): 17 to 47 s each on 16 vCPUs (Intel Xeon)."]}